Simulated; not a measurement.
{"film": "amorphous In–Ga–Zn oxide (In:Ga:Zn = 1:1:4)", "defect": "one H in an oxygen vacancy", "series": "Single H atoms in oxygen vacancies in amorphous In–Ga–Zn oxide (In:Ga:Zn = 1:1:4), from site to site", "method": "Plane-wave PAW DFT in our DFT code, at the one k-point (¼, ¼, ¼) and at the film's own fixed lattice. r²SCAN found the structures, with the middle of a smooth cutoff at 330 eV in the searches and then at 540 eV. HSE06, DD-PBE0 and HISS are single points at those structures, at 510 eV. DD-PBE0 has 1/ε∞ = 0.272 of exact exchange, by the film's calculated ε∞, and HISS is a double range-separated hybrid. An even number of electrons was relaxed without spin, and then tested for a lower magnetic state in r²SCAN, but in the hybrids only at saddles with a narrow gap. \"HSE06, relaxed\" is no single point, but has each structure converged again in HSE06. At each charge DFT relaxed starting structures about the site, and for a full shell that stayed there a learned potential proposed more. The lowest form at the site was taken, which needn't be the lowest in the cell. Where hops were searched, it then settled, step by step, into any lower minimum that it reaches with its electrons kept, either over less than 0.2 eV or, if that minimum is no hop away, by a way no higher than its lowest hop. Values are for the settled form unless they say otherwise. Only forms with the H on metal were searched, and a hydroxyl beside trapped electrons may lie lower. Further electrons count as the defect's if a metal within 4.2 Å of the H has a good share of them, so their trap may be a new bond beside it. Some starts at −1 moved metals or an O by 1 to 3 Å to make room for one, and how fast such a form arises is unknown. The learned potential followed up only the first round of those starts, and only where that gave a new or lower form. A hop moves an O or H by over 1.5 Å to another site, or changes what an H is bonded to. It keeps any trapped electrons at every minimum and saddle on its way, and in r²SCAN has a barrier back of at least 0.15 eV. Its barrier is r²SCAN's highest saddle over the start, with no zero-point energy or correction for images. Where it has several, those within 0.1 eV of that one were tested too, and some lower ones, as where its prefactor is large. Its rate adds the waiting time over any of them that lengthens the wait by a quarter or more in some method. An untested one may still be the slowest. A rate is along that one way, and counts no time in any minimum but the start. A hop's end may fall further. A single hop may be undone, so these aren't the activation energies of diffusion. Climbing-image nudged elastic bands (NEBs) ran towards the likeliest neighbouring minima. A saddle was sought at each hump, and any that converged was relaxed down both sides, until saddles, or NEBs with no hump, joined the two ends, or a few rounds had run. The lowest hops found are given, with each sort of end in turn. Rates are from harmonic transition-state theory with quantum modes and no thermal expansion, times Skodje and Truhlar's tunnelling factor for a parabolic barrier. A prefactor is one saddle's rate divided by exp(−barrier/kT), so it includes the zero-point energy, which the barrier leaves out. Every method's rate has r²SCAN's prefactor, in which any other mode within 15 cm⁻¹ of zero counts as 15. The modes are the whole cell's, at the lower cutoff. Structures and charges are r²SCAN's. In, Ga and Zn count as bonded to O within 2.65, 2.35 and 2.5 Å, and to H within 2.45, 2.2 and 2.25. A bond to O is broken or made if it passes that by 0.15 Å on both sides. Coordinates are in Å from the O, the vacant site, the H or the middle of two H.", "film's_making": "The film is modelled by 6 cubic, periodic and stoichiometric cells of 156 atoms, with no surface and no hydrogen of their own. A learned potential cooled each from a melt, at 10 K/ps from 1,900 to 700 K, at no pressure. 2 more of this film's cells were dropped for beginning to crystallise. r²SCAN relaxed the cells to zero pressure, though a cube keeps a shear stress of about 1 GPa, and aged them: it put a vacancy (neutral, and +2) or a proton at each O, or a hydride beside each metal atom, relaxed, undid that and relaxed again, and kept any form that was over 0.04 eV lower with no O–O or metal–metal bond. A wider search can still find lower ones. A sputtered or ALD film isn't made so, and its structure may differ.", "known_errors": "At 34 sites r²SCAN's search was repeated with twice the effort and another seed. Of their 50 lowest barriers, 37 stayed within 0.05 eV. The rest moved by a median of 24%, and three several-fold, mostly as the defect began in another form. At the full cutoff and with opposite finite differences, 12 hops' r²SCAN prefactors moved by 0.08 of a decade (root mean square; 20%), but the harmonic approximation itself wasn't tested. Converged again in cells eight times as large, in r²SCAN at the lower cutoff, 61 barriers moved by 0.10 eV (root mean square; 12% of their mean), and most where the defect rearranges the film widely. Nine more had saddles whose filled level lay over r²SCAN's conduction edge or within 0.3 eV of it, and at least four of those ionised. Even with their electrons kept at the defect, the nine fell by 25% on average (17% in HSE06 at those structures), and two by over 75%. At the same structures, 31 r²SCAN barriers differed in VASP by 0.05 eV (root mean square; 6%). Against the RPA at the same structures, 36 barriers of defects with H were on average 12% lower in r²SCAN, and 7 to 8% in HSE06 and DD-PBE0, while HISS's scattered by 12%. For 24 of bare vacancies, the root mean square difference was 5% in HSE06 and DD-PBE0, 10% in r²SCAN and 14% in HISS.", "lab_check": "We found no measured barrier or rate that is known to be this defect's, so these values are unchecked. Models of films' anneals and transistors' drift that were built on like calculations have missed their tests against measurements.", "cell": {"atoms": "In12 Ga12 Zn48 O84", "side_Å": 12.43, "film's_density_g/cm³": 5.7}, "site": "cell 2, site 98 (InGaZn2), an O that was chosen at random, apart from its cell's others, but its defect then led to a lower form of the cell, in which it needn't be a typical one", "charges": [{"charge": "+1", "start": {"vacant_O_site_in_the_perfect_film": {"its_metals_(and_how_many_O_each_has)": "Ga at 1.86 Å (5 O), Zn at 1.93 Å (4 O), In at 2.24 Å (5 O), Zn at 2.41 Å (5 O)", "Bader_charge_e": -1.3, "electron's_potential_energy_over_the_mean_at_O_eV": 0.16}, "hydrogen_is": "H on metal", "hydrogen": [{"nearest_O_Å": 2.521, "its_metals": "Ga at 1.74 Å (4 O), Zn at 1.77 Å (3 O)", "Bader_charge_e": -0.48}]}, "search": "36 relaxations at neighbouring places, 29 NEBs and 29 saddles", "hops": [{"hop": "from H on metal to a hydroxyl", "saddles_on_the_way": 1, "H_moves_Å": [2.57], "film's_change": {"furthest_move": "O by 0.36 Å", "bonds_made": "1 Zn–O"}, "saddle": {"its_unstable_mode_moves_most": "H", "hydrogen": [{"nearest_O_Å": 1.422, "next_O_Å": 2.89, "between_those_O_Å": 4.14, "nearest_O's_metals": "Zn at 2.01 Å (5 O), In at 2.05 Å (4 O), In at 2.27 Å (6 O)", "its_metals": "Zn at 1.91 Å (3 O), In at 2.39 Å (4 O)", "Bader_charge_e": -0.02}], "atoms_within_3.5_Å_of_the_moving_H_xyz": "H 0.00 0.00 0.00; O 0.14 0.96 -1.04; Zn -1.39 -0.01 1.31; Ga 0.66 -1.82 1.12; In 0.73 -0.63 -2.19; Zn -1.68 1.80 -0.89; O 0.72 -0.73 2.70; O 2.22 1.70 0.89; O -2.34 -0.29 -1.79; Zn 2.93 -0.04 0.49; O -0.73 1.49 2.49; Zn 1.26 1.15 2.49; O 2.57 -0.98 -1.27; O -2.84 1.03 0.52; Zn -2.05 -2.15 -1.51; O -0.48 3.37 -0.05; O 0.84 -3.30 -0.07; In 1.24 2.94 -1.23; O -0.36 -2.37 -2.52", "imaginary_wavenumber_cm⁻¹": 1353}, "end": {"hydrogen_is": "a hydroxyl", "hydrogen": [{"nearest_O_Å": 0.996, "next_O_Å": 1.81, "between_those_O_Å": 2.75, "nearest_O's_metals": "In at 2.09 Å (4 O), Zn at 2.11 Å (5 O), In at 2.25 Å (5 O)", "Bader_charge_e": 0.61}], "trapped_electrons": {"of_the_highest_filled_level": "Ga with 4 O has 20% (and gains 0.71 e), Zn with 3 O has 17% (and gains 0.40 e)", "closest_of_those_metals": "Ga–Zn at 2.59 Å, against 3.06 in the perfect film"}}, "end_over_the_start_eV": {"r²SCAN": 0.32, "HSE06": 0.26, "DD-PBE0": 0.3, "HISS": 0.51, "HSE06, relaxed": 0.26}, "barrier_eV": {"r²SCAN": 1.33, "HSE06": 1.42, "DD-PBE0": 1.47, "HISS": 1.74, "HSE06, relaxed": 1.42}, "barrier's_range_across_methods": {"eV": 0.41, "percent_of_their_mean": 28}, "zero-point_change_eV": -0.11, "rates": {"100 °C": {"prefactor_THz": 1300.0, "log10_of_the_rate_per_second": {"r²SCAN": -2.9, "HSE06": -4.1, "DD-PBE0": -4.7, "HISS": -8.4, "HSE06, relaxed": -4.1}, "range_in_decades": 5.5, "H's_rate_over_D's": 4.8}, "250 °C": {"prefactor_THz": 290.0, "log10_of_the_rate_per_second": {"r²SCAN": 1.6, "HSE06": 0.8, "DD-PBE0": 0.3, "HISS": -2.3, "HSE06, relaxed": 0.8}, "range_in_decades": 3.9, "H's_rate_over_D's": 2.3}, "400 °C": {"prefactor_THz": 170.0, "log10_of_the_rate_per_second": {"r²SCAN": 4.3, "HSE06": 3.6, "DD-PBE0": 3.3, "HISS": 1.2, "HSE06, relaxed": 3.6}, "range_in_decades": 3.1, "H's_rate_over_D's": 1.9}}}, {"hop": "from H on metal to a hydroxyl", "saddles_on_the_way": 2, "H_moves_Å": [2.71], "film's_change": {"furthest_move": "Zn by 0.58 Å", "move_over_0.5_Å": "1 Zn", "bonds_broken": "1 Zn–O", "bonds_made": "2 Zn–O"}, "saddle": {"its_unstable_mode_moves_most": "H", "hydrogen": [{"nearest_O_Å": 1.514, "its_metals": "Ga at 1.62 Å (3 O)", "Bader_charge_e": -0.05}], "atoms_within_3.5_Å_of_the_moving_H_xyz": "H 0.00 0.00 0.00; O 0.45 -1.42 -0.28; Ga 0.36 0.55 1.48; O -0.72 0.05 -2.34; Zn -1.16 -2.06 0.69; In 0.32 1.80 -1.90; O 2.14 -0.06 1.57; O -0.68 -0.98 2.41; Zn 0.64 -1.34 -2.28; Zn -2.38 0.21 -1.30; O 2.21 1.42 -0.98; Zn 1.83 -1.98 1.03; O -2.77 -1.05 0.16; Zn 2.94 -0.48 -0.86; O 0.52 1.69 2.92", "imaginary_wavenumber_cm⁻¹": 1147}, "end": {"hydrogen_is": "a hydroxyl", "hydrogen": [{"nearest_O_Å": 0.98, "next_O_Å": 1.78, "between_those_O_Å": 2.73, "nearest_O's_metals": "Zn at 2.01 Å (4 O), Ga at 2.07 Å (4 O), Zn at 2.13 Å (5 O)", "Bader_charge_e": 0.6}], "trapped_electrons": {"of_the_highest_filled_level": "Ga with 4 O has 22% (and gains 0.73 e), Zn with 3 O has 18% (and gains 0.40 e)", "closest_of_those_metals": "Ga–Zn at 2.51 Å, against 3.06 in the perfect film"}}, "end_over_the_start_eV": {"r²SCAN": 0.04, "HSE06": -0.01, "DD-PBE0": 0.01, "HISS": 0.12, "HSE06, relaxed": -0.01}, "barrier_eV": {"r²SCAN": 1.73, "HSE06": 1.84, "DD-PBE0": 1.86, "HISS": 1.95, "HSE06, relaxed": 1.84}, "barrier's_range_across_methods": {"eV": 0.22, "percent_of_their_mean": 12}, "zero-point_change_eV": -0.04, "rates": {"100 °C": {"prefactor_THz": 190.0, "log10_of_the_rate_per_second": {"r²SCAN": -9.0, "HSE06": -10.5, "DD-PBE0": -10.8, "HISS": -12.0, "HSE06, relaxed": -10.5}, "range_in_decades": 3.0, "H's_rate_over_D's": 2.5}, "250 °C": {"prefactor_THz": 110.0, "log10_of_the_rate_per_second": {"r²SCAN": -2.6, "HSE06": -3.7, "DD-PBE0": -3.9, "HISS": -4.7, "HSE06, relaxed": -3.7}, "range_in_decades": 2.1, "H's_rate_over_D's": 1.7}, "400 °C": {"prefactor_THz": 89.0, "log10_of_the_rate_per_second": {"r²SCAN": 1.0, "HSE06": 0.2, "DD-PBE0": 0.0, "HISS": -0.6, "HSE06, relaxed": 0.2}, "range_in_decades": 1.6, "H's_rate_over_D's": 1.6}}}, {"hop": "H moves among the metals", "saddles_on_the_way": 2, "H_moves_Å": [3.64], "film's_change": {"furthest_move": "O by 1.74 Å", "move_over_0.5_Å": "7 O, 1 Ga and 2 Zn", "bonds_broken": "1 In–O, 1 Ga–O and 6 Zn–O", "bonds_made": "1 In–O, 2 Ga–O and 2 Zn–O"}, "saddle": {"its_unstable_mode_moves_most": "H", "hydrogen": [{"nearest_O_Å": 2.22, "its_metals": "Zn at 1.66 Å (3 O), Ga at 1.82 Å (4 O)", "Bader_charge_e": -0.46}], "atoms_within_3.5_Å_of_the_moving_H_xyz": "H 0.00 0.00 0.00; Zn 0.22 -1.47 -0.74; Ga 1.67 0.64 0.32; O -1.66 -0.71 -1.29; O 0.98 -0.22 2.00; Ga -0.81 0.33 2.18; O 2.18 -0.72 -0.87; O -1.87 1.33 1.01; O 1.12 2.35 0.05; Ga -2.83 0.32 -0.27; Zn -1.16 0.53 -2.70; Zn -0.66 2.91 0.30", "imaginary_wavenumber_cm⁻¹": 69}, "end": {"hydrogen_is": "H on metal", "hydrogen": [{"nearest_O_Å": 2.356, "its_metals": "Zn at 1.68 Å (3 O), Ga at 1.73 Å (4 O)", "Bader_charge_e": -0.46}]}, "end_over_the_start_eV": {"r²SCAN": 1.22, "HSE06": 1.28, "DD-PBE0": 1.28, "HISS": 1.19}, "barrier_eV": {"r²SCAN": 2.07, "HSE06": 2.14, "DD-PBE0": 2.15, "HISS": 2.19, "HSE06, relaxed": 2.14}, "barrier's_range_across_methods": {"eV": 0.13, "percent_of_their_mean": 6}, "zero-point_change_eV": 0.03, "rates": {"100 °C": {"prefactor_THz": 11.0, "log10_of_the_rate_per_second": {"r²SCAN": -14.9, "HSE06": -15.8, "DD-PBE0": -16.0, "HISS": -16.6, "HSE06, relaxed": -15.8}, "range_in_decades": 1.7, "H's_rate_over_D's": 0.9}, "250 °C": {"prefactor_THz": 15.0, "log10_of_the_rate_per_second": {"r²SCAN": -6.7, "HSE06": -7.4, "DD-PBE0": -7.6, "HISS": -8.0, "HSE06, relaxed": -7.4}, "range_in_decades": 1.2, "H's_rate_over_D's": 0.9}, "400 °C": {"prefactor_THz": 17.0, "log10_of_the_rate_per_second": {"r²SCAN": -2.2, "HSE06": -2.8, "DD-PBE0": -2.9, "HISS": -3.2, "HSE06, relaxed": -2.8}, "range_in_decades": 0.9, "H's_rate_over_D's": 1.0}}, "notes": ["At the end, relaxing in HSE06 led to another structure, with a move of 1.2 Å, so that has no value."]}]}], "note_on_the_runs": "A run of rough relaxations has up to four, with the time of all and the steps of the longest.", "run_times": ["rough r²SCAN relaxations of a search, in our DFT code, 30 runs (156 atoms): 236 to 635 s each on 8 vCPUs (AMD EPYC, Intel Xeon).", "rough r²SCAN bands, with their saddles and descents, in our DFT code, 72 runs (156 atoms): 149 to 2,049 s each on 8 vCPUs (AMD EPYC, Intel Xeon).", "r²SCAN saddle search and single point, in our DFT code, 3 runs (156 atoms): 319 to 425 s each on 8 vCPUs (AMD EPYC, Intel Xeon).", "single points in HSE06, DD-PBE0, HISS, with the search for lower states, in our DFT code, 6 runs (156 atoms): 35 to 60 s each on one H200.", "HSE06 saddle search and single point, in our DFT code, 3 runs (156 atoms): 22 to 32 s each on one H200.", "r²SCAN relaxation and single point, in our DFT code, 3 runs (156 atoms): 226 to 485 s each on 8 vCPUs (AMD EPYC, Intel Xeon).", "HSE06 relaxation and single point, in our DFT code, 3 runs (156 atoms): 20 to 25 s each on one H200.", "the whole cell's rough r²SCAN force constants, by finite differences, in our DFT code, 4 runs (156 atoms): 144 to 175 s each on one H200."]}